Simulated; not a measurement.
{"material": "F-43m CdS(110) on P4mm PbTiO₃(100)", "family": "junctions of semiconductors and insulators", "design": {"substrate": "PbTiO3", "film": "CdS F-43m", "fit": 1}, "method": "One abrupt interface between two stoichiometric slabs in vacuum, at 0 K, with the film strained to the substrate. Indices are on the axes of each space group's standard setting. Each crystal was relaxed beforehand in r²SCAN+rVV10 in VASP. The learned potential PET-MAD ranked its faces and endings, and with D3 chose the arrangement, and but for magnetic metals and some other magnets set the film's thinning and inner displacements and each slab's far face, which DFT holds as they are. r²SCAN+rVV10 in our DFT code (PAW, 480 eV, dipole correction) relaxed up to 6 Å on each side of the interface, and the same atoms of each slab alone, for up to three pairs of endings. The values are those of the pair with the highest work of separation less the cost of its two cuts, which is the potential's less what the bare slabs gain in DFT. Band edges are those of the unstrained bulk crystals in HSE06, plus any spin–orbit shift from r²SCAN in VASP, lined up by the atoms' potentials in each slab's middle, and followed to the interface along any field there.", "check_against_measurements": {"summary": "The valence offsets were compared with published measurements on 103 pairs, whatever face was measured, and the conduction offsets on 40, many of them derived from measured gaps. They were 0.91 and 0.93 eV off (root mean square). Half of the valence offsets were within 0.38 eV, but 19 missed by over 1 eV, and the worst by 3.9 eV. Sorted afterwards, those with a face that is said to be made neutral by a partly filled plane, or with a warning of a field, did no better than predicting no change, and those with a gap of over 6 eV were about 1.2 eV off. The work and the dipole are unchecked. About a fifth of the library was added after this comparison: most of its magnets, ordered alloys and semimetals, every crystal of over 24 atoms, and those with Pr, Nd or a noble gas.", "properties": {"valence offset": {"bar": "missed, with a mean error in a change of 0.92 eV, against a bar of 0.35 and 1.76 for predicting no change", "least_change_taken_as_resolved": "0.95 eV"}, "conduction offset": {"bar": "missed, with a mean error in a change of 0.70 eV, against a bar of 0.35 and 1.42 for predicting no change", "least_change_taken_as_resolved": "0.95 eV"}}}, "known_limit": "Our DFT code often warns that a k-mesh, which is shifted off Γ, lacks the crystal's symmetry. For 107 bulk crystals with that warning, the HSE06 gaps were within 0.1 eV of VASP's. Its effect on the slabs is untested.", "warnings": ["Nothing tests how far the two crystals would react in time, or whether this interface could be grown. Other faces, endings or oxygen contents can give very different values."], "substrate": {"formula": "PbTiO3", "space_group": "P4mm", "lattice_lengths_A": [3.895, 3.895, 4.133], "face": "(100)", "cells_in_the_ending": 1, "outer_planes_before_relaxing": "TiO₂, PbO at 1.9 Å", "on_the_relaxed_bare_face": "each element's outermost atom lies at a depth of 0.0 Å for O, 0.2 Å for Ti and 1.8 Å for Pb", "hse06_gap_eV": 2.86, "r2scan_rvv10_gap_without_spin_orbit_coupling_eV": 2.0, "spin_orbit_coupling_included": true, "bare_ionisation_energy_eV": 6.12, "bare_electron_affinity_eV": 3.27}, "film": {"formula": "CdS", "space_group": "F-43m", "lattice_lengths_A": [5.862, 5.862, 5.862], "face": "(110)", "cells_in_the_ending": 1, "outer_planes_before_relaxing": "CdS, CdS at 2.1 Å", "on_the_relaxed_bare_face": "each element's outermost atom lies at a depth of 0.0 Å for S and 0.7 Å for Cd", "note": "The lattice lengths are the unstrained crystal's, and the bare levels the strained film's.", "hse06_gap_eV": 2.11, "r2scan_rvv10_gap_without_spin_orbit_coupling_eV": 1.5, "spin_orbit_coupling_included": true, "bare_ionisation_energy_eV": 6.68, "bare_electron_affinity_eV": 4.57}, "fit": "2 cells of CdS(110) on 3 of PbTiO₃(100), with [1-10] along [001], in 48.3 Å² and 119 atoms; the film is strained by −0.3% and −0.3% in the plane and +0.3% along its normal", "values": {"valence_offset_eV": 0.64, "conduction_offset_eV": -0.11, "work_of_separation_J_per_m2": 0.75, "shortest_distance_across_A": 2.33, "interface_dipole_eV": 1.2, "alignment": "between types I and II, as the two conduction edges are nearly level"}, "standard_errors": {}, "definitions": {"valence_offset_eV": "The film's valence edge less the substrate's.", "conduction_offset_eV": "The film's conduction edge less the substrate's.", "work_of_separation_J_per_m2": "The energy to part the interface into two relaxed slabs, with the film still strained.", "shortest_distance_across_A": "The shortest distance between an atom of the substrate and one of the film.", "interface_dipole_eV": "How far joining raises the film's levels against the substrate's, from where a common vacuum level puts them."}, "search": ["the learned potential PET-MAD, with D3's dispersion, relaxed 32 placings of 2 pairs of endings, and has a work of separation of 0.78 J/m² for this one", "PbTiO₃ ends, before relaxing and in one cell of its face, in TiO₂, PbO at 1.9 Å", "CdS ends, before relaxing and in one cell of its face, in CdS, CdS at 2.1 Å"], "other_endings": ["in the same DFT with PbTiO₃ ending in PbO, TiO₂ at 1.9 Å, which ranks 0.33 J/m² behind: valence offset −0.33 eV, conduction offset −1.07 eV, dipole +1.23 eV and work of separation 0.42 J/m², with a bare ionisation energy of 5.13 eV for PbTiO₃ and Cd–O nearest across (its joined cell's furthest atom, of Cd, moved 0.71 Å)"], "bonding": "shortest distance across 2.33 Å (Cd–O, the film's atom first); contacts within 1.17 times their covalent radii and 0.7 Å of both atoms' shortest: Cd–O 2.1 per nm² at 2.33 Å, S–Ti 4.1 per nm² at 2.45–2.57 Å", "structure": {"cell_A": [[0.0, 4.133, 0.0], [-11.686, 0.0, 0.0], [0.0, 0.0, 53.76]], "symbols": "Pb O Ti O O Pb O Ti O O Pb O Ti O O Pb O Ti O O Pb O Ti O O Pb O Ti O O Pb O Ti O O Pb O Ti O O Pb O Ti O O Pb O Ti O O Pb O Ti O O Pb O Ti O O Pb O Ti O O Pb O Ti O O Pb O Ti O O Cd S Cd S Cd S Cd S Cd S Cd S Cd S Cd S Cd S Cd S Cd S Cd S Cd S Cd S Cd S Cd S Cd S Cd S Cd S Cd S Cd S Cd S", "substrate_atoms": 75, "positions_from_the_learned_potential_A": [[-7.78, 3.96, 6.64], [-5.85, 2.58, 6.63], [-5.84, 2.21, 8.48], [-5.85, 0.44, 8.49], [-7.79, 2.58, 8.51], [-7.78, 4.12, 10.51], [-5.85, 2.56, 10.48], [-5.84, 2.23, 12.42], [-5.84, 0.44, 12.42], [-7.79, 2.54, 12.42], [-7.79, 0.02, 14.37], [-5.84, 2.54, 14.37], [-5.84, 2.23, 16.31], [-5.84, 0.44, 16.31], [-7.79, 2.54, 16.31], [-7.79, 0.02, 18.26], [-5.84, 2.54, 18.26], [-5.82, 2.21, 20.16], [-5.86, 0.45, 20.16], [-7.81, 2.57, 20.2], [-7.86, 0.01, 22.11], [-5.93, 2.46, 22.1], [-5.79, 2.24, 23.89], [-5.72, 0.47, 24.29], [-7.73, 2.48, 24.08], [-3.89, 3.96, 6.64], [-1.95, 2.58, 6.63], [-1.94, 2.21, 8.48], [-1.95, 0.44, 8.49], [-3.9, 2.58, 8.51], [-3.89, 4.12, 10.51], [-1.95, 2.56, 10.48], [-1.95, 2.23, 12.42], [-1.95, 0.44, 12.42], [-3.9, 2.54, 12.42], [-3.9, 0.02, 14.37], [-1.95, 2.54, 14.37], [-1.95, 2.23, 16.31], [-1.95, 0.44, 16.31], [-3.9, 2.54, 16.31], [-3.9, 0.02, 18.26], [-1.95, 2.54, 18.26], [-1.92, 2.24, 20.22], [-1.94, 0.47, 20.21], [-3.89, 2.54, 20.22], [-3.75, 0.1, 22.21], [-1.88, 2.57, 22.17], [-1.92, 2.26, 24.12], [-1.95, 0.5, 24.08], [-3.95, 2.54, 23.85], [-11.68, 3.96, 6.64], [-9.74, 2.58, 6.63], [-9.73, 2.21, 8.48], [-9.74, 0.44, 8.49], [-0.0, 2.58, 8.51], [-11.68, 4.12, 10.51], [-9.74, 2.56, 10.48], [-9.74, 2.23, 12.42], [-9.74, 0.44, 12.42], [0.0, 2.54, 12.42], [0.0, 0.02, 14.37], [-9.74, 2.54, 14.37], [-9.74, 2.23, 16.31], [-9.74, 0.44, 16.31], [0.0, 2.54, 16.31], [0.0, 0.02, 18.26], [-9.74, 2.54, 18.26], [-9.76, 2.23, 20.21], [-9.72, 0.46, 20.24], [-11.68, 2.55, 20.18], [-11.63, 0.02, 22.33], [-9.77, 2.54, 22.18], [-9.55, 2.2, 24.14], [-9.75, 0.43, 24.05], [-0.06, 2.61, 24.35], [-4.35, 0.24, 46.47], [-3.19, 2.31, 47.13], [-1.84, 2.3, 45.02], [-0.38, 0.24, 44.85], [-4.74, 0.23, 42.78], [-3.27, 2.29, 42.87], [-1.87, 2.28, 40.76], [-0.4, 0.21, 40.76], [-4.79, 0.21, 38.68], [-3.32, 2.28, 38.68], [-1.87, 2.28, 36.6], [-0.4, 0.21, 36.6], [-4.79, 0.21, 34.52], [-3.32, 2.28, 34.52], [-1.87, 2.28, 32.44], [-0.4, 0.21, 32.44], [-4.94, 0.21, 30.27], [-3.49, 2.28, 30.5], [-1.84, 2.3, 28.66], [-0.47, 0.24, 28.45], [-4.41, 0.32, 26.23], [-2.98, 2.4, 26.44], [-10.19, 0.24, 46.47], [-9.04, 2.31, 47.13], [-7.68, 2.3, 45.02], [-6.22, 0.24, 44.85], [-10.58, 0.23, 42.78], [-9.12, 2.29, 42.87], [-7.71, 2.28, 40.76], [-6.24, 0.21, 40.76], [-10.63, 0.21, 38.68], [-9.16, 2.28, 38.68], [-7.71, 2.28, 36.6], [-6.24, 0.21, 36.6], [-10.63, 0.21, 34.52], [-9.16, 2.28, 34.52], [-7.71, 2.28, 32.44], [-6.24, 0.21, 32.44], [-10.53, 0.23, 30.39], [-9.07, 2.3, 30.33], [-7.69, 2.29, 28.16], [-6.21, 0.23, 28.06], [-11.11, 0.12, 26.15], [-9.64, 2.23, 26.56]], "relaxed_positions_A": [[-7.78, 3.96, 6.64], [-5.85, 2.58, 6.63], [-5.84, 2.21, 8.48], [-5.85, 0.44, 8.49], [-7.79, 2.58, 8.51], [-7.78, 4.12, 10.51], [-5.85, 2.56, 10.48], [-5.84, 2.23, 12.42], [-5.84, 0.44, 12.42], [-7.79, 2.54, 12.42], [-7.79, 0.02, 14.37], [-5.84, 2.54, 14.37], [-5.84, 2.23, 16.31], [-5.84, 0.44, 16.31], [-7.79, 2.54, 16.31], [-7.79, 0.02, 18.26], [-5.84, 2.54, 18.26], [-5.82, 2.21, 20.16], [-5.86, 0.44, 20.17], [-7.81, 2.56, 20.2], [-7.86, 0.02, 22.12], [-5.94, 2.46, 22.11], [-5.8, 2.24, 23.9], [-5.71, 0.47, 24.31], [-7.74, 2.49, 24.07], [-3.89, 3.96, 6.64], [-1.95, 2.58, 6.63], [-1.94, 2.21, 8.48], [-1.95, 0.44, 8.49], [-3.9, 2.58, 8.51], [-3.89, 4.12, 10.51], [-1.95, 2.56, 10.48], [-1.95, 2.23, 12.42], [-1.95, 0.44, 12.42], [-3.9, 2.54, 12.42], [-3.9, 0.02, 14.37], [-1.95, 2.54, 14.37], [-1.95, 2.23, 16.31], [-1.95, 0.44, 16.31], [-3.9, 2.54, 16.31], [-3.9, 0.02, 18.26], [-1.95, 2.54, 18.26], [-1.92, 2.24, 20.21], [-1.94, 0.46, 20.21], [-3.89, 2.54, 20.22], [-3.76, 0.09, 22.21], [-1.88, 2.56, 22.17], [-1.91, 2.26, 24.11], [-1.95, 0.49, 24.07], [-3.95, 2.55, 23.85], [-11.68, 3.96, 6.64], [-9.74, 2.58, 6.63], [-9.73, 2.21, 8.48], [-9.74, 0.44, 8.49], [-0.0, 2.58, 8.51], [-11.68, 4.12, 10.51], [-9.74, 2.56, 10.48], [-9.74, 2.23, 12.42], [-9.74, 0.44, 12.42], [0.0, 2.54, 12.42], [0.0, 0.02, 14.37], [-9.74, 2.54, 14.37], [-9.74, 2.23, 16.31], [-9.74, 0.44, 16.31], [0.0, 2.54, 16.31], [0.0, 0.02, 18.26], [-9.74, 2.54, 18.26], [-9.76, 2.23, 20.2], [-9.72, 0.45, 20.24], [-11.68, 2.55, 20.18], [-11.64, 0.03, 22.31], [-9.77, 2.54, 22.18], [-9.56, 2.21, 24.13], [-9.76, 0.43, 24.04], [-0.06, 2.6, 24.34], [-4.34, 0.26, 46.5], [-3.19, 2.32, 47.15], [-1.83, 2.32, 45.04], [-0.37, 0.25, 44.87], [-4.73, 0.24, 42.8], [-3.27, 2.31, 42.89], [-1.86, 2.29, 40.78], [-0.39, 0.23, 40.78], [-4.78, 0.23, 38.7], [-3.31, 2.29, 38.7], [-1.86, 2.29, 36.62], [-0.39, 0.23, 36.62], [-4.78, 0.23, 34.54], [-3.31, 2.29, 34.54], [-1.86, 2.29, 32.46], [-0.39, 0.23, 32.46], [-4.93, 0.22, 30.29], [-3.49, 2.29, 30.52], [-1.83, 2.31, 28.68], [-0.46, 0.24, 28.48], [-4.39, 0.32, 26.22], [-2.97, 2.4, 26.45], [-10.19, 0.26, 46.5], [-9.03, 2.32, 47.15], [-7.68, 2.32, 45.04], [-6.22, 0.25, 44.87], [-10.58, 0.24, 42.8], [-9.11, 2.31, 42.89], [-7.7, 2.29, 40.78], [-6.23, 0.23, 40.78], [-10.62, 0.23, 38.7], [-9.15, 2.29, 38.7], [-7.7, 2.29, 36.62], [-6.23, 0.23, 36.62], [-10.62, 0.23, 34.54], [-9.15, 2.29, 34.54], [-7.7, 2.29, 32.46], [-6.23, 0.23, 32.46], [-10.52, 0.24, 30.41], [-9.06, 2.3, 30.34], [-7.69, 2.3, 28.16], [-6.2, 0.24, 28.07], [-11.1, 0.14, 26.16], [-9.64, 2.25, 26.57]], "largest_force_eV_per_A": 0.068}, "run_times": ["structure search with the learned potential PET-MAD and D3 (119 atoms): 391 s on 16 vCPUs (AMD EPYC).", "r²SCAN+rVV10 potentials and edges of a bulk crystal in our DFT code, 2 runs (2 to 5 atoms): 4 to 13 s each on 16 vCPUs (AMD EPYC, Intel Xeon).", "HSE06 band edges of a bulk crystal in our DFT code, 2 runs (2 to 5 atoms): 7 to 10 s each on 16 vCPUs (AMD EPYC, Intel Xeon).", "r²SCAN+rVV10 relaxation of a slab in our DFT code, 5 runs (44 to 119 atoms): 21 to 372 s each on 16 vCPUs (AMD EPYC).", "r²SCAN+rVV10 single point of a slab in our DFT code, 5 runs (44 to 119 atoms): 18 to 116 s each on 16 vCPUs (AMD EPYC, Intel Xeon)."]}